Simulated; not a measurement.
{"material": "Fd-3m CoAl₂O₄(100) on R-3m CuCrO₂(1-102)", "family": "junctions of semiconductors and insulators", "design": {"substrate": "CuCrO2", "film": "CoAl2O4", "fit": 1}, "method": "One abrupt interface between two stoichiometric slabs in vacuum, at 0 K, with the film strained to the substrate. Indices are on the axes of each space group's standard setting. Each crystal was relaxed beforehand in r²SCAN+rVV10 in VASP. The learned potential PET-MAD ranked its faces and endings, and with D3 chose the arrangement, and but for magnetic metals and some other magnets set the film's thinning and inner displacements and each slab's far face, which DFT holds as they are. r²SCAN+rVV10 in our DFT code (PAW, 480 eV, dipole correction) relaxed up to 6 Å on each side of the interface, and the same atoms of each slab alone, for up to three pairs of endings. The values are those of the pair with the highest work of separation less the cost of its two cuts, which is the potential's less what the bare slabs gain in DFT. Band edges are those of the unstrained bulk crystals in HSE06, plus any spin–orbit shift from r²SCAN in VASP, lined up by the atoms' potentials in each slab's middle, and followed to the interface along any field there.", "check_against_measurements": {"summary": "The valence offsets were compared with published measurements on 103 pairs, whatever face was measured, and the conduction offsets on 40, many of them derived from measured gaps. They were 0.91 and 0.93 eV off (root mean square). Half of the valence offsets were within 0.38 eV, but 19 missed by over 1 eV, and the worst by 3.9 eV. Sorted afterwards, those with a face that is said to be made neutral by a partly filled plane, or with a warning of a field, did no better than predicting no change, and those with a gap of over 6 eV were about 1.2 eV off. The work and the dipole are unchecked. About a fifth of the library was added after this comparison: most of its magnets, ordered alloys and semimetals, every crystal of over 24 atoms, and those with Pr, Nd or a noble gas.", "properties": {"valence offset": {"bar": "missed, with a mean error in a change of 0.92 eV, against a bar of 0.35 and 1.76 for predicting no change", "least_change_taken_as_resolved": "0.95 eV"}, "conduction offset": {"bar": "missed, with a mean error in a change of 0.70 eV, against a bar of 0.35 and 1.42 for predicting no change", "least_change_taken_as_resolved": "0.95 eV"}}}, "known_limit": "Our DFT code often warns that a k-mesh, which is shifted off Γ, lacks the crystal's symmetry. For 107 bulk crystals with that warning, the HSE06 gaps were within 0.1 eV of VASP's. Its effect on the slabs is untested.", "warnings": ["HSE06 can miss a magnet's gap by over 1 eV. It makes those of iron(III)'s and chromium(III)'s oxides too wide, and those of manganese(II)'s compounds too narrow.", "Only one relative direction of the two magnets' spins was tried.", "Nothing tests how far the two crystals would react in time, or whether this interface could be grown. Other faces, endings or oxygen contents can give very different values."], "caution": "Some of these results are doubtful; see the notes after them.", "substrate": {"formula": "CuCrO2", "space_group": "R-3m", "lattice_lengths_A": [2.933, 2.933, 17.195], "face": "(1-102)", "cells_in_the_ending": 1, "outer_planes_before_relaxing": "O, CuCr at 0.5 Å, O at 1.0 Å, O at 2.4 Å", "on_the_relaxed_bare_face": "each element's outermost atom lies at a depth of 0.0 Å for O, 0.5 Å for Cr and 0.5 Å for Cu", "space_group_note": "The group is that without the spins. The cell was relaxed in a magnetic order of lower symmetry.", "hse06_gap_eV": 3.26, "r2scan_rvv10_gap_without_spin_orbit_coupling_eV": 1.89, "spin_orbit_coupling_included": false, "bare_ionisation_energy_eV": 5.76, "bare_electron_affinity_eV": 2.5}, "film": {"formula": "CoAl2O4", "space_group": "Fd-3m", "lattice_lengths_A": [8.068, 8.068, 8.068], "face": "(100)", "cells_in_the_ending": 1, "outer_planes_before_relaxing": "AlO₂, Co at 1.1 Å, Al₂O₄ at 2.1 Å (the cut goes through a plane of Al₂O₄, and leaves it partly filled, with AlO₂)", "on_the_relaxed_bare_face": "each element's outermost atom lies at a depth of 0.0 Å for O, 0.5 Å for Al and 1.3 Å for Co", "space_group_note": "The group is that without the spins. The cell was relaxed in a magnetic order of lower symmetry.", "note": "The lattice lengths are the unstrained crystal's, and the bare levels the strained film's.", "hse06_gap_eV": 5.09, "r2scan_rvv10_gap_without_spin_orbit_coupling_eV": 2.26, "spin_orbit_coupling_included": false, "bare_ionisation_energy_eV": 7.87, "bare_electron_affinity_eV": 2.79}, "fit": "1 cell of CoAl₂O₄(100) on 2 of CuCrO₂(1-102), with [01-1] along [11-20], in 35.4 Å² and 127 atoms; the film is strained by +4.5% and +4.1% in the plane and −4.0% along its normal", "values": {"valence_offset_eV": -0.24, "conduction_offset_eV": 1.59, "work_of_separation_J_per_m2": 2.29, "shortest_distance_across_A": 1.77, "interface_dipole_eV": 1.87, "alignment": "straddling (type I), with the lower conduction edge in CuCrO₂ and the higher valence edge in CuCrO₂"}, "standard_errors": {}, "definitions": {"valence_offset_eV": "The film's valence edge less the substrate's.", "conduction_offset_eV": "The film's conduction edge less the substrate's.", "work_of_separation_J_per_m2": "The energy to part the interface into two relaxed slabs, with the film still strained.", "shortest_distance_across_A": "The shortest distance between an atom of the substrate and one of the film.", "interface_dipole_eV": "How far joining raises the film's levels against the substrate's, from where a common vacuum level puts them."}, "search": ["the learned potential PET-MAD, with D3's dispersion, relaxed 32 placings of 2 pairs of endings, and has a work of separation of 2.03 J/m² for this one", "CuCrO₂ ends, before relaxing and in one cell of its face, in O, CuCr at 0.5 Å, O at 1.0 Å, O at 2.4 Å", "CoAl₂O₄ ends, before relaxing and in one cell of its face, in AlO₂, Co at 1.1 Å, Al₂O₄ at 2.1 Å (the cut goes through a plane of Al₂O₄, and leaves it partly filled, with AlO₂)", "the potential has no spin, and was given Ga in place of Cr and Zn in place of Co"], "other_endings": ["in the same DFT with CoAl₂O₄ ending in another arrangement of the same planes, which ranks 0.15 J/m² behind: valence offset −2.60 eV, conduction offset −0.77 eV, dipole +0.23 eV and work of separation 2.17 J/m², with a bare ionisation energy of 8.59 eV for CoAl₂O₄ and Al–O nearest across (its joined cell's furthest atom, of Al, moved 0.65 Å; less sure, for a field in a slab, next to no gap in the joined cell and states deep in a bare slab's gap)"], "bonding": "shortest distance across 1.77 Å (Al–O, the film's atom first); contacts within 1.17 times their covalent radii and 0.7 Å of both atoms' shortest: Al–O 2.8 per nm² at 1.77 Å, O–Cr 5.6 per nm² at 1.94 Å, Co–O 2.8 per nm² at 1.99 Å", "magnetism": ["bulk CuCrO₂ is antiferromagnetic, with 2.8 µB on Cr, which came lowest from 4 collinear starts in VASP's r²SCAN before it was relaxed, though another nearly ties with it; longer and non-collinear orders weren't tried, and the real crystal's may differ", "in our DFT code's spheres, which differ from VASP's, its magnetic atoms nearest the interface have 2.4 µB on Cr, against 2.4 µB on Cr at the bare face; inside the slab they have 2.4 µB on Cr", "CuCrO₂'s cells are counted as magnetic ones, and its slab's moments needn't cancel", "CuCrO₂'s edges leave out spin–orbit coupling", "bulk CoAl₂O₄ is antiferromagnetic, with 2.6 µB on Co, which came lowest from 2 collinear starts in VASP's r²SCAN before it was relaxed, by 16 meV for each magnetic atom; longer and non-collinear orders weren't tried, and the real crystal's may differ", "in our DFT code's spheres, which differ from VASP's, its magnetic atoms nearest the interface have 2.4 µB on Co, against 2.3 µB on Co at the bare face; inside the slab they have 2.5 µB on Co", "CoAl₂O₄'s cells are counted as magnetic ones, and its slab's moments needn't cancel", "with spins started as in the bulk, the joined cell has 3.0 µB, and its parts 3.0"], "moments_of_the_structures_atoms_bohr_magnetons": [-0.01, 0.01, -2.32, -0.01, 0.01, 2.39, -0.01, 0.0, -0.0, 0.02, -2.4, -0.0, 0.0, 2.4, -0.02, 0.0, -0.0, 0.02, -2.4, -0.0, 0.0, 2.4, -0.01, 0.0, -0.0, 0.02, -2.39, 0.0, 0.01, 2.37, 0.02, 0.05, -0.01, 0.01, -2.32, -0.01, 0.01, 2.39, -0.01, 0.0, -0.0, 0.02, -2.4, -0.0, 0.0, 2.4, -0.02, 0.0, -0.0, 0.02, -2.4, -0.0, 0.0, 2.4, -0.01, 0.0, -0.0, 0.02, -2.39, 0.0, -0.01, 2.37, -0.01, -0.01, 0.12, 0.0, -0.0, 2.35, -0.04, -0.06, -0.0, 0.0, 0.04, 0.06, -2.43, 0.06, 0.05, -0.0, 0.0, -0.05, -0.06, 2.46, -0.05, -0.05, -0.0, 0.0, 0.06, 0.06, -2.46, 0.05, 0.05, -0.0, -0.0, -0.05, -0.05, 2.46, -0.06, -0.06, -0.0, -0.0, 0.05, 0.05, -2.46, 0.05, 0.05, -0.0, -0.0, -0.05, -0.05, 2.48, -0.06, -0.06, 0.0, 0.0, 0.06, 0.06, -2.43, 0.07, 0.09, -0.0, -0.0, -0.05, -0.06, 2.43, 0.04, 0.0, 0.04], "structure": {"cell_A": [[5.938, 0.0, 0.0], [0.0, 5.962, 0.0], [0.0, 0.0, 50.4]], "symbols": "O Cu Cr O O Cr Cu O O Cu Cr O O Cr Cu O O Cu Cr O O Cr Cu O O Cu Cr O O Cr Cu O O Cu Cr O O Cr Cu O O Cu Cr O O Cr Cu O O Cu Cr O O Cr Cu O O Cu Cr O O Cr Cu O O Al O Co O O Al Al O O Co O O Al Al O O Co O O Al Al O O Co O O Al Al O O Co O O Al Al O O Co O O Al Al O O Co O O Al Al O O Co O O Al Al O O Co O Al O", "substrate_atoms": 64, "positions_from_the_learned_potential_A": [[0.0, 3.9, 6.67], [0.0, 5.67, 7.24], [1.49, 2.9, 7.26], [5.94, 1.53, 7.64], [1.49, 3.15, 9.18], [5.94, 1.93, 9.62], [1.49, 4.93, 9.67], [1.48, 0.74, 10.15], [0.0, 2.41, 11.56], [0.0, 4.18, 12.08], [1.48, 1.2, 12.08], [0.0, 5.95, 12.59], [1.48, 1.72, 14.0], [0.0, 0.5, 14.51], [1.48, 3.48, 14.51], [1.48, 5.25, 15.03], [0.0, 1.02, 16.43], [0.0, 2.79, 16.94], [1.48, 5.77, 16.94], [0.0, 4.55, 17.46], [1.48, 0.32, 18.86], [0.0, 5.07, 19.37], [1.48, 2.09, 19.37], [1.48, 3.86, 19.9], [0.0, 5.55, 21.28], [0.01, 1.35, 21.87], [1.48, 4.34, 21.8], [0.01, 3.14, 22.39], [1.49, 4.89, 23.68], [0.07, 3.72, 24.3], [1.49, 0.72, 24.15], [1.48, 2.41, 24.92], [2.97, 3.9, 6.67], [2.97, 5.67, 7.24], [4.46, 2.9, 7.26], [2.97, 1.53, 7.64], [4.45, 3.15, 9.18], [2.97, 1.93, 9.62], [4.46, 4.93, 9.67], [4.45, 0.74, 10.15], [2.97, 2.41, 11.56], [2.97, 4.18, 12.08], [4.45, 1.2, 12.08], [2.97, 5.95, 12.59], [4.45, 1.72, 14.0], [2.97, 0.5, 14.51], [4.45, 3.48, 14.51], [4.45, 5.25, 15.03], [2.97, 1.02, 16.43], [2.97, 2.79, 16.94], [4.45, 5.77, 16.94], [2.97, 4.55, 17.46], [4.45, 0.32, 18.86], [2.97, 5.07, 19.37], [4.45, 2.09, 19.37], [4.45, 3.86, 19.91], [2.97, 5.55, 21.28], [2.97, 1.35, 21.87], [4.45, 4.34, 21.84], [2.96, 3.13, 22.39], [4.45, 4.86, 23.7], [2.9, 3.72, 24.3], [4.45, 0.7, 24.21], [4.45, 2.45, 24.89], [1.04, 0.15, 43.73], [0.14, 4.81, 43.18], [5.06, 3.47, 43.31], [1.44, 1.35, 42.37], [5.81, 5.02, 41.41], [3.31, 4.87, 41.46], [4.44, 0.32, 41.21], [4.44, 3.34, 41.62], [3.15, 1.81, 41.46], [5.71, 1.78, 41.34], [1.64, 4.9, 40.46], [4.45, 3.17, 39.63], [4.42, 0.64, 39.44], [5.93, 1.92, 39.5], [2.96, 1.94, 39.51], [1.51, 0.64, 39.44], [1.48, 3.2, 39.46], [4.45, 4.82, 38.55], [2.77, 1.95, 37.65], [0.2, 1.9, 37.64], [1.48, 3.42, 37.58], [1.48, 0.43, 37.58], [0.2, 4.88, 37.51], [2.77, 4.93, 37.51], [4.45, 1.92, 36.6], [1.46, 0.23, 35.71], [1.51, 3.62, 35.71], [2.97, 4.9, 35.64], [5.94, 4.9, 35.64], [4.48, 3.62, 35.57], [4.43, 0.23, 35.57], [1.48, 1.92, 34.68], [5.74, 4.93, 33.77], [3.17, 4.88, 33.77], [4.45, 0.43, 33.71], [4.45, 3.42, 33.71], [3.17, 1.9, 33.64], [5.74, 1.95, 33.64], [1.48, 4.91, 32.73], [4.43, 3.21, 31.84], [4.48, 0.63, 31.84], [5.94, 1.92, 31.77], [2.97, 1.92, 31.77], [1.51, 0.64, 31.7], [1.46, 3.21, 31.7], [4.45, 4.9, 30.77], [2.76, 1.91, 29.91], [0.21, 1.9, 29.91], [1.48, 3.43, 29.85], [1.49, 0.45, 29.84], [0.23, 4.95, 29.75], [2.74, 4.95, 29.75], [4.45, 1.7, 28.94], [1.48, 0.29, 27.84], [1.48, 3.6, 28.03], [2.95, 4.95, 27.87], [0.01, 4.95, 27.87], [4.45, 3.48, 28.06], [4.45, 0.1, 27.85], [1.49, 2.04, 26.89], [3.03, 4.4, 26.08], [4.45, 3.44, 26.35], [5.87, 4.4, 26.08]], "relaxed_positions_A": [[0.0, 3.9, 6.67], [0.0, 5.67, 7.24], [1.49, 2.9, 7.26], [5.94, 1.53, 7.64], [1.49, 3.15, 9.18], [5.94, 1.93, 9.62], [1.49, 4.93, 9.67], [1.48, 0.74, 10.15], [0.0, 2.41, 11.56], [0.0, 4.18, 12.08], [1.48, 1.2, 12.08], [0.0, 5.95, 12.59], [1.48, 1.72, 14.0], [0.0, 0.5, 14.51], [1.48, 3.48, 14.51], [1.48, 5.25, 15.03], [0.0, 1.02, 16.43], [0.0, 2.79, 16.94], [1.48, 5.77, 16.94], [0.0, 4.55, 17.46], [1.48, 0.32, 18.86], [0.0, 5.07, 19.37], [1.48, 2.09, 19.37], [1.48, 3.85, 19.89], [-0.0, 5.57, 21.3], [0.01, 1.37, 21.84], [1.48, 4.36, 21.8], [0.01, 3.14, 22.35], [1.48, 4.9, 23.7], [0.04, 3.71, 24.26], [1.48, 0.73, 24.16], [1.48, 2.43, 24.88], [2.97, 3.9, 6.67], [2.97, 5.67, 7.24], [4.46, 2.9, 7.26], [2.97, 1.53, 7.64], [4.45, 3.15, 9.18], [2.97, 1.93, 9.62], [4.46, 4.93, 9.67], [4.45, 0.74, 10.15], [2.97, 2.41, 11.56], [2.97, 4.18, 12.08], [4.45, 1.2, 12.08], [2.97, 5.95, 12.59], [4.45, 1.72, 14.0], [2.97, 0.5, 14.51], [4.45, 3.48, 14.51], [4.45, 5.25, 15.03], [2.97, 1.02, 16.43], [2.97, 2.79, 16.94], [4.45, 5.77, 16.94], [2.97, 4.55, 17.46], [4.45, 0.32, 18.86], [2.97, 5.07, 19.37], [4.45, 2.09, 19.37], [4.45, 3.85, 19.89], [2.97, 5.57, 21.3], [2.96, 1.37, 21.84], [4.45, 4.35, 21.81], [2.96, 3.14, 22.35], [4.45, 4.89, 23.71], [2.93, 3.71, 24.26], [4.45, 0.71, 24.21], [4.45, 2.45, 24.86], [1.04, 0.15, 43.72], [0.14, 4.82, 43.17], [5.06, 3.48, 43.3], [1.44, 1.35, 42.37], [5.81, 5.02, 41.41], [3.31, 4.87, 41.46], [4.44, 0.33, 41.21], [4.44, 3.34, 41.61], [3.15, 1.82, 41.46], [5.71, 1.78, 41.34], [1.64, 4.9, 40.46], [4.44, 3.17, 39.63], [4.42, 0.64, 39.44], [5.93, 1.93, 39.5], [2.96, 1.94, 39.5], [1.5, 0.64, 39.44], [1.48, 3.21, 39.45], [4.45, 4.83, 38.54], [2.77, 1.95, 37.64], [0.2, 1.9, 37.64], [1.48, 3.42, 37.57], [1.48, 0.44, 37.57], [0.2, 4.89, 37.5], [2.77, 4.93, 37.5], [4.45, 1.93, 36.6], [1.46, 0.24, 35.71], [1.51, 3.62, 35.71], [2.97, 4.91, 35.64], [5.94, 4.91, 35.64], [4.47, 3.62, 35.57], [4.43, 0.24, 35.57], [1.48, 1.93, 34.67], [5.74, 4.93, 33.77], [3.17, 4.89, 33.77], [4.45, 0.44, 33.7], [4.45, 3.42, 33.7], [3.17, 1.9, 33.63], [5.74, 1.95, 33.63], [1.48, 4.91, 32.73], [4.43, 3.22, 31.84], [4.48, 0.64, 31.84], [5.94, 1.93, 31.77], [2.97, 1.93, 31.77], [1.51, 0.64, 31.7], [1.46, 3.22, 31.7], [4.45, 4.91, 30.76], [2.76, 1.92, 29.9], [0.21, 1.91, 29.9], [1.48, 3.43, 29.85], [1.49, 0.46, 29.84], [0.23, 4.96, 29.75], [2.73, 4.96, 29.75], [4.45, 1.72, 28.91], [1.48, 0.32, 27.83], [1.48, 3.59, 28.03], [2.96, 4.95, 27.87], [0.01, 4.95, 27.87], [4.45, 3.52, 28.09], [4.45, 0.1, 27.84], [1.49, 2.07, 26.84], [3.03, 4.34, 26.09], [4.45, 3.38, 26.37], [5.88, 4.35, 26.09]], "largest_force_eV_per_A": 0.059}, "notes_on_the_results": {"warnings": ["CoAl₂O₄'s bare levels, and so the dipole, are those of its partly filled plane, and may be far from a real surface's. So may the line-up, where the crystals hardly bond.", "The joined cell has rearranged, moving an atom of O in CoAl₂O₄ by 2.4 Å, and another search could end elsewhere."]}, "run_times": ["structure search with the learned potential PET-MAD and D3 (127 atoms): 470 s on 16 vCPUs (AMD EPYC).", "r²SCAN+rVV10 potentials and edges of a bulk crystal in our DFT code, 2 runs (8 to 14 atoms): 10 to 12 s each on 16 vCPUs (AMD EPYC).", "HSE06 band edges of a bulk crystal in our DFT code, 2 runs (8 to 14 atoms): 13 to 35 s each on 16 vCPUs (AMD EPYC).", "r²SCAN+rVV10 relaxation of a slab in our DFT code, 5 runs (63 to 127 atoms): 261 to 2,768 s each on 16 vCPUs (AMD EPYC, Intel Xeon).", "r²SCAN+rVV10 single point of a slab in our DFT code, 5 runs (63 to 127 atoms): 80 to 528 s each on 16 vCPUs (Intel Xeon)."]}